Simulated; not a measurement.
{"formula": "ZrPd12Au6", "space_group": "R-3", "property": "Bader charges", "method": {"name": "r²SCAN, with Bader's analysis of the density", "program": "our DFT code", "known_error": "In our tests on over 100 crystals, our DFT code's and VASP's mean charges of an element differed by 0.01 e in the median, and by about 0.3 e at most, in perchlorates, where our DFT code's match a calculation with all the electrons."}, "notes": ["A Bader charge is not an oxidation state: in a salt it's usually smaller, and in an alloy it also counts how the atoms share the space.", "Our own script averages the atoms' charges, and gives any maximum of the density on a bond between two like atoms of a non-metal or metalloid to those atoms.", "Electrons between the atoms, as in an electride, count as an atom's unless the density has a maximum there.", "The values leave out spin–orbit coupling."], "structure": {"cell": {"a": 12.289, "c": 6.952}, "sites": [["Zr", "3a", 0, 0, 0], ["Pd", "18f", 0.0171, 0.1383, 0.6692], ["Pd", "18f", 0.0721, 0.5623, 0.6672], ["Au", "18f", 0.0339, 0.2788, 0.3303]], "relaxed_in": "r²SCAN", "starting_structure": "a guess, made by putting other elements into another crystal's structure, and relaxing or resizing it with learned potentials"}, "values": {"mean_charges_e": {"Zr": 1.86, "Pd": -0.1, "Au": -0.12}, "mean_basin_volumes_Å3": {"Zr": 12.2, "Pd": 15.6, "Au": 17.3}}, "ground_state": {"method": "r²SCAN", "program": "our DFT code", "energy_above_hull_meV_per_atom": 0, "magnetic_order": "none"}, "run_times": {"this_property": ["Our DFT code, r²SCAN single point with Bader charges (19 atoms, 7×7×7 k-mesh): 38 s on 16 vCPUs (Intel Xeon)."]}}